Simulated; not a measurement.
{"material": "Pa-3 PdAs₂(100) on P4mm BaTiO₃(210)", "family": "metals on semiconductors and insulators", "design": {"substrate": "BaTiO3", "film": "PdAs2", "fit": 1}, "method": "One abrupt interface between two stoichiometric slabs in vacuum, at 0 K, with the film strained to the substrate. Indices are on the axes of each space group's standard setting. Each crystal was relaxed beforehand in r²SCAN+rVV10 in VASP. The learned potential PET-MAD ranked its faces and endings, and with D3 chose the arrangement, and but for magnetic metals and some other magnets set the film's thinning and inner displacements and each slab's far face, which DFT holds as they are. r²SCAN+rVV10 in our DFT code (PAW, 480 eV, dipole correction) relaxed up to 6 Å on each side of the interface, and the same atoms of each slab alone, for up to three pairs of endings. The values are those of the pair with the highest work of separation less the cost of its two cuts, which is the potential's less what the bare slabs gain in DFT. Band edges are those of the unstrained bulk crystals in HSE06, plus any spin–orbit shift from r²SCAN in VASP, lined up by the atoms' potentials in each slab's middle, and followed to the interface along any field there.", "check_against_measurements": {"summary": "The barriers were compared with published measurements on 249 pairs, whatever face was measured and with a pair's two barriers related by its measured gap, and were 0.45 eV off for electrons and 0.53 for holes (root mean square), with the largest misses on wide gaps. Their differences between two substrates under one metal beat predicting none, though for electrons only narrowly without the gaps of over 5 eV, but those between two metals on one substrate didn't: they were 0.44 eV off against 0.38, though 70% of those measured at 0.2 eV or more had the right sign. The works were compared with those of 62 pairs, mostly from liquid drops on ceramics or glass and then raised by 28% (the median by which the solid metals' calculated surface energies exceed their liquids' measured surface tensions), and were 0.76 J/m² too high on average, most of all on nitrides, SiC and diamond, and their differences were worse than predicting none (1.04 against 0.54 J/m²). The dipole is unchecked. Where two metals' barriers were calculated to differ by 0.65 eV or more, the measured difference was typically a third of that, so a ranking of metals is the calculation's, and may not hold in real contacts. The 25 electron barriers that were calculated at 0.6 eV or less, with 1.5 eV or more for holes, were 0.5 eV too low on average. About a fifth of the library was added after this comparison: most of its magnets, ordered alloys and semimetals, every crystal of over 24 atoms, and those with Pr, Nd or a noble gas. Eleven electron barriers with those metals, seven of them Cr's, were then 0.77 eV off, or 0.43 without Cr on BN, which was 2.2 eV too low. Three more were stopped unfinished.", "properties": {"electron barrier": {"bar": "missed, with an error in a change of substrate of 0.63 eV, against a bar of 0.40 and 1.31 for predicting no change", "least_change_taken_as_resolved": "0.65 eV"}, "hole barrier": {"bar": "missed, with an error in a change of substrate of 0.80 eV, against a bar of 0.40 and 1.71 for predicting no change", "least_change_taken_as_resolved": "0.8 eV"}}, "failed": {"a barrier's change between two metals on one substrate": "an error of 0.44 eV, against a bar of 0.40 and 0.38 for predicting no change", "work of separation": "an error in a change of 1.04 J/m², against a bar of 0.45 and 0.54 for predicting no change"}}, "known_limit": "Against measurements of liquid metals on crystals with a gap, this method's works of separation did worse than predicting no change. They are those of ideal, clean faces, and can be many times the measured ones, above all on diamond, SiC and nitrides.", "warnings": ["Nothing tests how far the two crystals would react in time, or whether this interface could be grown. Other faces, endings or oxygen contents can give very different values."], "caution": "Some of these results are doubtful; see the notes after them.", "substrate": {"formula": "BaTiO3", "space_group": "P4mm", "lattice_lengths_A": [3.976, 3.976, 4.038], "face": "(210)", "cells_in_the_ending": 1, "outer_planes_before_relaxing": "TiO₂, BaO at 0.9 Å, TiO₂ at 1.8 Å, BaO at 2.7 Å", "on_the_relaxed_bare_face": "each element's outermost atom lies at a depth of 0.0 Å for O, 0.4 Å for Ti and 1.1 Å for Ba", "hse06_gap_eV": 3.28, "r2scan_rvv10_gap_without_spin_orbit_coupling_eV": 2.21, "spin_orbit_coupling_included": true, "bare_ionisation_energy_eV": 6.37, "bare_electron_affinity_eV": 3.09}, "film": {"formula": "PdAs2", "space_group": "Pa-3", "lattice_lengths_A": [6.01, 6.01, 6.01], "face": "(100)", "cells_in_the_ending": 1, "outer_planes_before_relaxing": "As₂, Pd₂ at 0.7 Å, As₂ at 1.4 Å", "on_the_relaxed_bare_face": "each element's outermost atom lies at a depth of 0.0 Å for As and 0.8 Å for Pd", "note": "The lattice lengths are the unstrained crystal's, and the bare levels the strained film's.", "bare_work_function_eV": 5.11}, "fit": "2 cells of PdAs₂(100) on 2 of BaTiO₃(210), with [01-1] along [001], in 71.8 Å² and 158 atoms; the film is strained by +4.6% and −5.0% in the plane and +0.7% along its normal", "values": {"electron_barrier_eV": 0.28, "hole_barrier_eV": 3.0, "work_of_separation_J_per_m2": 1.0, "shortest_distance_across_A": 1.83, "interface_dipole_eV": 1.74}, "standard_errors": {"work_of_separation_J_per_m2": 0.01, "electron_barrier_eV": 0.21, "hole_barrier_eV": 0.21, "interface_dipole_eV": 0.71}, "definitions": {"electron_barrier_eV": "The substrate's conduction edge less the Fermi level.", "hole_barrier_eV": "The Fermi level less the substrate's valence edge.", "work_of_separation_J_per_m2": "The energy to part the interface into two relaxed slabs, with the film still strained.", "shortest_distance_across_A": "The shortest distance between an atom of the substrate and one of the film.", "interface_dipole_eV": "How far joining raises the film's levels against the substrate's, from where a common vacuum level puts them.", "standard_errors": "Rough allowances for tied endings, a field in a slab, charge in r²SCAN's bands or a semimetal's gap on the k-mesh. They aren't statistical, and leave out the method's own error."}, "search": ["the learned potential PET-MAD, with D3's dispersion, relaxed 64 placings of 2 pairs of endings, and has a work of separation of 1.23 J/m² for this one", "BaTiO₃ ends, before relaxing and in one cell of its face, in TiO₂, BaO at 0.9 Å, TiO₂ at 1.8 Å, BaO at 2.7 Å", "PdAs₂ ends, before relaxing and in one cell of its face, in As₂, Pd₂ at 0.7 Å, As₂ at 1.4 Å"], "other_endings": ["in the same DFT with BaTiO₃ ending in BaO, TiO₂ at 0.9 Å, BaO at 1.8 Å, TiO₂ at 2.7 Å, which ranks 0.02 J/m² behind: electron barrier 0.17 eV, hole barrier 3.11 eV, dipole +3.10 eV and work of separation 0.97 J/m², with a bare ionisation energy of 5.13 eV for BaTiO₃ and As–O nearest across (its joined cell's furthest atom, of As, moved 0.46 Å; less sure, for charge in r²SCAN's own bands)", "another pair of endings ties with the first, in this ranking or in the potential's alone, so its values could have come first"], "bonding": "shortest distance across 1.83 Å (As–O, the film's atom first); contacts within 1.17 times their covalent radii and 0.7 Å of both atoms' shortest: As–O 2.8 per nm² at 1.83–1.85 Å, As–Ti 2.8 per nm² at 2.54–2.63 Å, Pd–Ba 2.8 per nm² at 3.43–3.44 Å", "structure": {"cell_A": [[8.076, 0.0, 0.0], [0.0, 8.891, 0.0], [0.0, 0.0, 44.8]], "symbols": "Ba O Ti O O Ba O Ti O O Ba O Ti O O Ba O Ti O O Ba O Ti O O Ba O Ti O O Ba O Ti O O Ba O Ti O O Ba O Ti O O Ba O Ti O O Ba O Ti O O Ba O Ti O O Ba O Ti O O Ba O Ti O O Ba O Ti O O Ba O Ti O O Ba O Ti O O Ba O Ti O O Ba O Ti O O Ba O Ti O O Ba O Ti O O Ba O Ti O O As As Pd Pd As As As As Pd Pd As As As As Pd Pd As As As As Pd Pd As As As As Pd Pd As As As As Pd Pd As As As As Pd Pd As As As As Pd Pd As As", "substrate_atoms": 110, "positions_from_the_learned_potential_A": [[8.05, 5.44, 7.1], [1.96, 1.15, 6.97], [2.06, 2.57, 7.95], [3.97, 2.9, 7.76], [1.98, 7.04, 7.83], [0.01, 0.02, 8.4], [1.96, 4.55, 8.56], [2.05, 6.31, 9.54], [3.96, 6.26, 9.57], [1.97, 1.81, 9.61], [0.01, 3.61, 10.51], [1.95, 8.04, 10.45], [2.11, 0.86, 11.37], [3.94, 0.89, 11.33], [1.97, 5.32, 11.37], [0.01, 7.11, 12.24], [1.97, 2.67, 12.24], [2.09, 4.45, 13.13], [3.95, 4.45, 13.13], [1.97, 0.0, 13.13], [0.01, 1.78, 14.02], [1.97, 6.22, 14.02], [2.09, 8.0, 14.91], [3.95, 8.0, 14.91], [1.97, 3.56, 14.91], [0.01, 5.33, 15.8], [1.97, 0.89, 15.8], [2.09, 2.67, 16.69], [3.95, 2.67, 16.69], [1.97, 7.11, 16.69], [0.01, 0.0, 17.58], [1.97, 4.45, 17.58], [2.09, 6.22, 18.47], [3.95, 6.22, 18.47], [1.97, 1.78, 18.47], [0.01, 3.56, 19.36], [1.97, 8.0, 19.36], [2.09, 0.89, 20.24], [3.95, 0.89, 20.24], [1.97, 5.33, 20.24], [0.01, 7.13, 21.14], [1.97, 2.69, 21.18], [2.09, 4.49, 22.0], [3.92, 4.47, 22.05], [1.97, 8.88, 21.99], [0.02, 1.74, 22.84], [1.94, 6.21, 23.0], [2.15, 8.01, 23.8], [3.94, 7.96, 23.71], [1.97, 3.66, 23.9], [0.02, 5.45, 24.84], [1.98, 0.88, 24.54], [2.16, 2.49, 25.32], [3.94, 2.68, 25.55], [2.04, 7.32, 25.67], [4.01, 5.44, 7.1], [6.0, 1.15, 6.97], [6.09, 2.57, 7.95], [8.01, 2.9, 7.76], [6.01, 7.04, 7.83], [4.05, 0.02, 8.4], [5.99, 4.55, 8.56], [6.09, 6.31, 9.54], [8.0, 6.26, 9.57], [6.01, 1.81, 9.61], [4.05, 3.61, 10.51], [5.99, 8.04, 10.45], [6.15, 0.86, 11.37], [7.98, 0.89, 11.33], [6.01, 5.32, 11.37], [4.05, 7.11, 12.24], [6.01, 2.67, 12.24], [6.13, 4.45, 13.13], [7.99, 4.45, 13.13], [6.01, 0.0, 13.13], [4.05, 1.78, 14.02], [6.01, 6.22, 14.02], [6.13, 8.0, 14.91], [7.99, 8.0, 14.91], [6.01, 3.56, 14.91], [4.05, 5.33, 15.8], [6.01, 0.89, 15.8], [6.13, 2.67, 16.69], [7.99, 2.67, 16.69], [6.01, 7.11, 16.69], [4.05, 0.0, 17.58], [6.01, 4.45, 17.58], [6.13, 6.22, 18.47], [7.99, 6.22, 18.47], [6.01, 1.78, 18.47], [4.05, 3.56, 19.36], [6.01, 8.0, 19.36], [6.13, 0.89, 20.24], [7.99, 0.89, 20.24], [6.01, 5.33, 20.24], [4.06, 7.12, 21.12], [6.01, 2.67, 21.15], [6.15, 4.51, 22.01], [7.98, 4.45, 22.07], [6.01, 8.88, 22.01], [4.07, 1.75, 22.83], [5.99, 6.17, 22.96], [6.15, 8.04, 23.84], [7.94, 7.96, 23.77], [5.94, 3.59, 23.84], [4.03, 5.37, 24.74], [5.94, 0.84, 24.64], [6.15, 2.52, 25.33], [7.93, 2.65, 25.35], [5.93, 7.08, 25.59], [4.24, 1.78, 37.83], [7.19, 0.69, 37.8], [2.23, 7.32, 37.02], [6.31, 7.4, 37.01], [4.26, 8.65, 36.48], [1.18, 0.7, 36.54], [3.29, 2.9, 34.77], [6.35, 1.9, 34.79], [4.34, 5.12, 34.09], [4.32, 0.66, 34.09], [5.35, 7.33, 33.39], [2.3, 8.33, 33.37], [4.33, 1.63, 31.77], [7.4, 0.66, 31.75], [2.3, 7.36, 31.05], [6.34, 7.36, 31.03], [4.32, 8.58, 30.28], [1.29, 0.7, 30.36], [3.34, 2.94, 28.79], [6.29, 1.94, 28.66], [4.28, 5.2, 28.18], [4.28, 0.68, 27.94], [5.29, 7.37, 27.28], [2.18, 8.31, 27.22], [0.2, 6.22, 37.83], [3.15, 5.14, 37.8], [6.27, 2.88, 37.02], [2.27, 2.95, 37.01], [0.22, 4.21, 36.48], [5.22, 5.15, 36.54], [7.32, 7.35, 34.77], [2.31, 6.35, 34.79], [0.3, 0.67, 34.09], [0.28, 5.11, 34.09], [1.31, 2.89, 33.39], [6.34, 3.88, 33.37], [0.27, 6.14, 31.81], [3.34, 5.13, 31.79], [6.34, 2.88, 31.08], [2.34, 2.9, 31.12], [0.3, 4.12, 30.48], [5.32, 5.13, 30.45], [7.31, 7.39, 28.62], [2.25, 6.39, 28.73], [0.26, 0.72, 28.08], [0.22, 5.14, 28.22], [1.27, 2.98, 27.62], [6.25, 4.06, 27.44]], "relaxed_positions_A": [[8.05, 5.44, 7.1], [1.96, 1.15, 6.97], [2.06, 2.57, 7.95], [3.97, 2.9, 7.76], [1.98, 7.04, 7.83], [0.01, 0.02, 8.4], [1.96, 4.55, 8.56], [2.05, 6.31, 9.54], [3.96, 6.26, 9.57], [1.97, 1.81, 9.61], [0.01, 3.61, 10.51], [1.95, 8.04, 10.45], [2.11, 0.86, 11.37], [3.94, 0.89, 11.33], [1.97, 5.32, 11.37], [0.01, 7.11, 12.24], [1.97, 2.67, 12.24], [2.09, 4.45, 13.13], [3.95, 4.45, 13.13], [1.97, 0.0, 13.13], [0.01, 1.78, 14.02], [1.97, 6.22, 14.02], [2.09, 8.0, 14.91], [3.95, 8.0, 14.91], [1.97, 3.56, 14.91], [0.01, 5.33, 15.8], [1.97, 0.89, 15.8], [2.09, 2.67, 16.69], [3.95, 2.67, 16.69], [1.97, 7.11, 16.69], [0.01, 0.0, 17.58], [1.97, 4.45, 17.58], [2.09, 6.22, 18.47], [3.95, 6.22, 18.47], [1.97, 1.78, 18.47], [0.01, 3.56, 19.36], [1.97, 8.0, 19.36], [2.09, 0.89, 20.24], [3.95, 0.89, 20.24], [1.97, 5.33, 20.24], [0.01, 7.13, 21.15], [1.97, 2.68, 21.17], [2.09, 4.48, 22.01], [3.92, 4.46, 22.04], [1.97, 8.88, 21.97], [0.0, 1.73, 22.84], [1.94, 6.21, 22.99], [2.14, 8.01, 23.81], [3.94, 7.95, 23.7], [1.95, 3.66, 23.89], [0.01, 5.45, 24.85], [1.97, 0.89, 24.51], [2.13, 2.49, 25.32], [3.91, 2.69, 25.52], [2.03, 7.34, 25.67], [4.01, 5.44, 7.1], [6.0, 1.15, 6.97], [6.09, 2.57, 7.95], [8.01, 2.9, 7.76], [6.01, 7.04, 7.83], [4.05, 0.02, 8.4], [5.99, 4.55, 8.56], [6.09, 6.31, 9.54], [8.0, 6.26, 9.57], [6.01, 1.81, 9.61], [4.05, 3.61, 10.51], [5.99, 8.04, 10.45], [6.15, 0.86, 11.37], [7.98, 0.89, 11.33], [6.01, 5.32, 11.37], [4.05, 7.11, 12.24], [6.01, 2.67, 12.24], [6.13, 4.45, 13.13], [7.99, 4.45, 13.13], [6.01, 0.0, 13.13], [4.05, 1.78, 14.02], [6.01, 6.22, 14.02], [6.13, 8.0, 14.91], [7.99, 8.0, 14.91], [6.01, 3.56, 14.91], [4.05, 5.33, 15.8], [6.01, 0.89, 15.8], [6.13, 2.67, 16.69], [7.99, 2.67, 16.69], [6.01, 7.11, 16.69], [4.05, 0.0, 17.58], [6.01, 4.45, 17.58], [6.13, 6.22, 18.47], [7.99, 6.22, 18.47], [6.01, 1.78, 18.47], [4.05, 3.56, 19.36], [6.01, 8.0, 19.36], [6.13, 0.89, 20.24], [7.99, 0.89, 20.24], [6.01, 5.33, 20.24], [4.06, 7.12, 21.13], [6.01, 2.67, 21.14], [6.14, 4.5, 22.02], [7.98, 4.45, 22.06], [6.01, 8.88, 22.0], [4.06, 1.74, 22.84], [5.99, 6.17, 22.95], [6.14, 8.03, 23.85], [7.94, 7.95, 23.76], [5.94, 3.59, 23.84], [4.01, 5.37, 24.77], [5.93, 0.84, 24.62], [6.14, 2.52, 25.33], [7.92, 2.64, 25.34], [5.93, 7.09, 25.58], [4.29, 1.8, 37.85], [7.24, 0.71, 37.82], [2.28, 7.34, 37.04], [6.37, 7.42, 37.03], [4.32, 8.67, 36.5], [1.23, 0.72, 36.56], [3.34, 2.92, 34.79], [6.41, 1.92, 34.81], [4.39, 5.14, 34.11], [4.38, 0.68, 34.11], [5.41, 7.35, 33.41], [2.36, 8.35, 33.39], [4.39, 1.59, 31.8], [7.48, 0.66, 31.77], [2.33, 7.36, 31.1], [6.38, 7.36, 31.06], [4.36, 8.57, 30.3], [1.36, 0.7, 30.37], [3.38, 2.92, 28.84], [6.33, 1.98, 28.71], [4.3, 5.2, 28.2], [4.31, 0.7, 27.95], [5.31, 7.39, 27.27], [2.19, 8.34, 27.23], [0.25, 6.24, 37.85], [3.21, 5.16, 37.82], [6.32, 2.9, 37.04], [2.33, 2.97, 37.03], [0.28, 4.23, 36.5], [5.27, 5.17, 36.56], [7.38, 7.37, 34.79], [2.37, 6.37, 34.81], [0.35, 0.69, 34.11], [0.34, 5.13, 34.11], [1.37, 2.91, 33.41], [6.39, 3.9, 33.39], [0.31, 6.12, 31.83], [3.4, 5.14, 31.83], [6.39, 2.88, 31.11], [2.42, 2.9, 31.17], [0.39, 4.09, 30.51], [5.36, 5.13, 30.47], [7.32, 7.39, 28.64], [2.3, 6.42, 28.77], [0.26, 0.72, 28.07], [0.27, 5.16, 28.26], [1.31, 3.0, 27.66], [6.27, 4.07, 27.45]], "largest_force_eV_per_A": 0.039}, "notes_on_the_results": {"warnings": ["The Fermi level has reached r²SCAN's own conduction band, whose carriers hold it back, so the barriers are less sure. The edges are read just behind the relaxed atoms."]}, "run_times": ["structure search with the learned potential PET-MAD and D3 (158 atoms): 471 s on 16 vCPUs (Intel Xeon).", "r²SCAN+rVV10 potentials and edges of a bulk crystal in our DFT code (5 atoms): 7 s on 16 vCPUs (Intel Xeon).", "HSE06 band edges of a bulk crystal in our DFT code (5 atoms): 14 s on 16 vCPUs (Intel Xeon).", "r²SCAN+rVV10 relaxation of a slab in our DFT code, 5 runs (48 to 158 atoms): 65 to 454 s each on 16 vCPUs (Intel Xeon).", "r²SCAN+rVV10 single point of a slab in our DFT code, 5 runs (48 to 158 atoms): 91 to 546 s each on 16 vCPUs (Intel Xeon)."]}